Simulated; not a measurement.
{"property": "how strain changes a point defect's energies", "host": "hexagonal La2O3", "formula": "La2O3", "defect": "vanadium on a site of La", "symbol": "V_La", "method": "Plane-wave PAW DFT, in a supercell of 120 sites with one k-point away from Γ, Gaussian smearing of 0.01 eV and no symmetry, at 0 K and without vibrations, dispersion or spin–orbit coupling. Each charge starts from its own lowest site, structure and spin, which a search of many sites, rebonded shapes and random moves had found in r²SCAN and HSE06, without strain. HSE06 relaxed the atoms to 0.005 eV/Å without strain, and to 0.01 at each strain of the series. DD-r²SCAN and r²SCAN each moved the atoms again, without strain. Each method has its own lattice and elastic constants, and its cutoff's middle is 510 eV in HSE06, 570 eV in DD-r²SCAN and 570 eV in r²SCAN. DD-r²SCAN is a dielectric-dependent global hybrid on r²SCAN, whose 22.5% of exact exchange is the inverse of r²SCAN's optical permittivity. Each relaxed cell was searched for lower electronic states, with an open shell's net spin held. A strained one starts from the unstrained structure and magnetic order, so another form may come lower under strain. Dipoles come from the stress less the perfect supercell's, averaged over the defect's own symmetry. Charged formation energies have Kumagai and Oba's correction, with r²SCAN's static permittivity and its slope in the strain. Their dipoles take the band edge's own slope, in place of the program's estimated offset.", "known_error": "Against measurements, and as a share of their mean size, HSE06 missed the volumes of 12 dopants in Si, Ge, GaAs and diamond by 20% on average, the pressure shifts of 16 levels in Si, Ge, GaAs and InP by 19%, and the traceless dipoles of 6 defects in Si and diamond by 26%, with every clear sign right. Most of those levels' shifts are largely the band's own. No other host was checked, and so no oxide or nitride.", "definitions": "Strain and stress are positive in tension. The conventional cell's a lies along x and its b in the plane of x and y, and tensors are listed as xx, yy, zz, yz, xz and xy. The elastic dipole is minus the formation energy's slope in the strain, with the atoms' chemical potentials fixed. The relaxation volume is that energy's slope in the pressure, where 1 Å³ is 6.24 meV/GPa. It's the crystal's change of volume at a fixed number of sites. An atom's listed neighbours are only its nearest, and may leave out bonds that are over about a tenth longer. A charged defect's values depend on where its electrons go, and have the Fermi level tied to the valence band's top unless they name the conduction band. Where a strain splits either edge, dipoles and slopes take its mean, while the series takes the highest valence state and the lowest conduction one. In this host two valleys of the valence band's top are nearly level, so its slope is a blend of theirs. Under biaxial strain the crystal is a film on the named plane with a free face, and under uniaxial stress a bar along the named direction with free sides, both by linear elasticity. Slopes are for the printed orientation under each equivalent plane or direction. The series takes at each sign the one that lowers the energy most, as if the defect could turn. Each charge is oriented and turned by itself, so the difference of two charges' printed slopes needn't be a level's. The values hold only for the printed form and its copies under the host's symmetry. Any form on an unlike site or along an unlike bond wasn't strained, though it can lie close in energy and have slopes of the other sign.", "notes": ["By the search it can also take the charge -2, -1 and +3, at which it wasn't strained.", "All the methods share a supercell and k-point that needn't have the host's symmetry. Where an unpaired electron has nearly equal orbitals to choose from, that can pick one or turn the dipole."], "host_crystal": {"space_group": "P-3m1", "a_b_c_Å": {"HSE06": [3.919, 3.919, 6.139], "DD-r²SCAN": [3.923, 3.923, 6.111], "r²SCAN": [3.935, 3.935, 6.127]}, "volume_per_atom_Å3": {"HSE06": 16.33, "DD-r²SCAN": 16.29, "r²SCAN": 16.43}, "bulk_modulus_GPa": {"HSE06": 117, "DD-r²SCAN": 121, "r²SCAN": 116}, "elastic_constants_in_HSE06_GPa": {"C11": 215, "C12": 127, "C13": 83, "C14": 35, "C24": -35, "C33": 138, "C44": 63, "C56": 35, "C66": 44}, "band_gap_eV": {"HSE06": 5.28, "DD-r²SCAN": 6.05, "r²SCAN": 4.23}, "gap_under_pressure_meV_per_GPa": {"HSE06": 5.2, "DD-r²SCAN": 3.0, "r²SCAN": 1.8}, "dipole_to_add_per_unit_charge_for_the_conduction_band_in_HSE06_eV": [3.6, 3.6, -1.3, 0.0, 0.0, 0.0]}, "states": [{"charge": 2, "net_spin_μB": 0, "structure_in_HSE06": {"point_group_within_0.1_Å": "3m", "in_words": "One V has 4 O at 1.70 to 1.72 Å, and lies 0.82 Å from a site of La, which in the perfect crystal has 7 neighbours at a mean 2.53 Å. The host's other largest moves are O by 0.63 Å, O by 0.61 Å, O by 0.61 Å and O by 0.39 Å.", "nearest_atoms_Å": ["V 0.00 0.00 0.00", "O 0.00 -1.66 0.35", "O 1.45 0.84 0.32", "O -1.45 0.84 0.32", "O 0.00 -0.01 -1.72", "O 0.00 2.64 2.41"]}, "Bader_charges_and_volumes_in_HSE06": "V +2.30 e and 7.7 Å³; the perfect host's La +2.13 e and 18.6 Å³; the perfect host's O -1.42 e and 14.8 Å³", "elastic_dipole_eV": {"HSE06": [-3.2, -3.2, 9.1, 0.0, 0.0, 0.0], "DD-r²SCAN": [-5.1, -5.1, 8.3, 0.0, 0.0, 0.0], "r²SCAN": [-5.6, -5.6, 9.0, 0.0, 0.0, 0.0]}, "relaxation_volume_Å3": {"HSE06": 6.0, "DD-r²SCAN": 4.5, "r²SCAN": 5.0}, "relaxation_volume_with_the_Fermi_level_at_the_conduction_band_Å3": {"HSE06": 7.7, "DD-r²SCAN": 5.4, "r²SCAN": 5.6}, "slopes_of_the_formation_energy": {"meV_per_%_of_biaxial_strain": {"(0 0 1)": {"HSE06": 173, "DD-r²SCAN": 207, "r²SCAN": 226}}, "meV_per_%_of_strain_under_uniaxial_stress": {"[1 0 0], [1 1 0], [0 1 0]": {"HSE06": 29, "DD-r²SCAN": 40, "r²SCAN": 43}}}}, {"charge": 1, "net_spin_μB": 1, "structure_in_HSE06": {"point_group_within_0.04_Å": "1", "in_words": "One V has 4 O at 1.76 to 1.85 Å, and lies 0.76 Å from a site of La, which in the perfect crystal has 7 neighbours at a mean 2.53 Å. The host's other largest moves are O by 0.51 Å, O by 0.50 Å, O by 0.45 Å and O by 0.35 Å. The largest moments, in μB, are 0.90 on V.", "nearest_atoms_Å": ["V 0.00 0.00 0.00", "O 1.49 0.93 0.17", "O -0.06 -1.75 0.17", "O -0.01 0.01 -1.82", "O -1.60 0.92 0.12", "O -0.03 2.62 2.36"]}, "Bader_charges_and_volumes_in_HSE06": "V +2.13 e and 9.0 Å³", "elastic_dipole_eV": {"HSE06": [-6.9, -6.5, 3.9, 0.1, -0.1, 0.4], "DD-r²SCAN": [-8.6, -8.1, 3.1, 0.1, -0.1, 0.4], "r²SCAN": [-8.5, -8.1, 3.4, 0.1, 0.0, 0.4]}, "relaxation_volume_Å3": {"HSE06": -0.2, "DD-r²SCAN": -1.4, "r²SCAN": -1.1}, "relaxation_volume_with_the_Fermi_level_at_the_conduction_band_Å3": {"HSE06": 0.6, "DD-r²SCAN": -0.9, "r²SCAN": -0.9}, "slopes_of_the_formation_energy": {"meV_per_%_of_biaxial_strain": {"(0 0 1)": {"HSE06": 181, "DD-r²SCAN": 206, "r²SCAN": 209}}, "meV_per_%_of_strain_under_uniaxial_stress": {"[1 0 0], [0 1 0]": {"HSE06": 35, "DD-r²SCAN": 44, "r²SCAN": 44}, "[1 1 0]": {"HSE06": 22, "DD-r²SCAN": 32, "r²SCAN": 33}}}}, {"charge": 0, "net_spin_μB": 2, "structure_in_HSE06": {"point_group_within_0.04_Å": "3m", "in_words": "One V has 4 O at 1.90 to 1.96 Å, and lies 0.68 Å from a site of La, which in the perfect crystal has 7 neighbours at a mean 2.53 Å. The host's other largest moves are O by 0.37 Å, O by 0.36 Å, O by 0.36 Å and O by 0.33 Å. The largest moments, in μB, are 1.79 on V.", "nearest_atoms_Å": ["V 0.00 0.00 0.00", "O 1.65 0.95 0.04", "O 0.00 -1.90 0.04", "O -1.65 0.95 0.04", "O 0.00 0.00 -1.96", "O 0.00 2.57 2.28"]}, "Bader_charges_and_volumes_in_HSE06": "V +1.88 e and 10.6 Å³", "elastic_dipole_eV": {"HSE06": [-7.4, -7.4, 0.9, 0.0, 0.0, 0.0], "DD-r²SCAN": [-8.7, -8.7, 0.0, 0.0, 0.0, 0.0], "r²SCAN": [-8.3, -8.3, -0.1, 0.0, 0.0, 0.0]}, "relaxation_volume_Å3": {"HSE06": -3.2, "DD-r²SCAN": -4.2, "r²SCAN": -4.3}, "slopes_of_the_formation_energy": {"meV_per_%_of_biaxial_strain": {"(0 0 1)": {"HSE06": 159, "DD-r²SCAN": 174, "r²SCAN": 164}}, "meV_per_%_of_strain_under_uniaxial_stress": {"[1 0 0], [1 1 0], [0 1 0]": {"HSE06": 27, "DD-r²SCAN": 34, "r²SCAN": 31}}}}], "levels": [{"transition": "(+2/+1)", "above_the_valence_band_eV": {"HSE06": 2.5, "DD-r²SCAN": 2.74, "r²SCAN": 2.16}, "growth_of_its_distance_from_the_valence_band_meV_per_GPa": {"HSE06": -39, "DD-r²SCAN": -37, "r²SCAN": -39}, "growth_of_its_distance_from_the_conduction_band_meV_per_GPa": {"HSE06": 44, "DD-r²SCAN": 40, "r²SCAN": 41}}, {"transition": "(+1/0)", "above_the_valence_band_eV": {"HSE06": 3.02, "DD-r²SCAN": 3.26, "r²SCAN": 2.56}, "growth_of_its_distance_from_the_valence_band_meV_per_GPa": {"HSE06": -18, "DD-r²SCAN": -17, "r²SCAN": -19}, "growth_of_its_distance_from_the_conduction_band_meV_per_GPa": {"HSE06": 23, "DD-r²SCAN": 21, "r²SCAN": 21}}], "agreement_of_the_methods": "Each of the defect's volumes and slopes has 3 methods. Of the 16 that aren't close to zero, they differ on the sign of 1 (the volume of the charge +1 at the conduction band), and their range is a median 22% of the largest size. They agree on the order of the charges' volumes.", "series_in_HSE06": {"hydrostatic_pressure": {"volume_change_%": [-1.5, 0.0, 1.5], "pressure_GPa": [1.81, 0.0, -1.7], "band_gap_eV": [5.284, 5.28, 5.272], "charge_+2": {"change_in_formation_energy_meV": [63, 0, -83], "the_same_at_the_conduction_band_meV": [72, 0, -98], "mean_distance_from_V_to_its_4_nearest_O_Å": [1.704, 1.705, 1.706]}, "charge_+1": {"change_in_formation_energy_meV": [-8, 0, -12], "the_same_at_the_conduction_band_meV": [-4, 0, -19], "mean_distance_from_V_to_its_4_nearest_O_Å": [1.797, 1.798, 1.799]}, "charge_0": {"change_in_formation_energy_meV": [-44, 0, 24], "mean_distance_from_V_to_its_4_nearest_O_Å": [1.915, 1.916, 1.918]}, "(+2/+1)_above_the_valence_band_eV": [2.424, 2.495, 2.567], "(+1/0)_above_the_valence_band_eV": [2.989, 3.024, 3.06]}, "biaxial_strain_on_(0 0 1)": {"strain_%": [-2.0, -1.0, 0.0, 1.0, 2.0], "stress_GPa": [-5.24, -2.52, 0.0, 2.3, 4.39], "volume_change_per_unit_strain": 0.79, "band_gap_eV": [5.377, 5.353, 5.28, 5.163, 5.05], "rise_of_the_valence_top_beyond_its_mean_slope_meV": [62, 15, 0, 29, 56], "charge_+2": {"change_in_formation_energy_meV": [-321, -166, 0, 200, 338], "the_same_at_the_conduction_band_meV": [-126, -19, 0, -33, -121], "mean_distance_from_V_to_its_4_nearest_O_Å": [1.699, 1.702, 1.705, 1.707, 1.708]}, "charge_+1": {"change_in_formation_energy_meV": [-372, -183, 0, 187, 324], "the_same_at_the_conduction_band_meV": [-274, -110, 0, 70, 95], "mean_distance_from_V_to_its_4_nearest_O_Å": [1.79, 1.794, 1.798, 1.801, 1.803]}, "charge_0": {"change_in_formation_energy_meV": [-370, -172, 0, 144, 252], "mean_distance_from_V_to_its_4_nearest_O_Å": [1.903, 1.91, 1.916, 1.922, 1.926]}, "(+2/+1)_above_the_valence_band_eV": [2.444, 2.478, 2.495, 2.481, 2.482], "(+1/0)_above_the_valence_band_eV": [3.026, 3.035, 3.024, 2.981, 2.952]}, "uniaxial_stress_along_[1 0 0]_unless_another_is_named": {"strain_%": [-1.0, 0.0, 1.0], "stress_GPa": [-0.83, 0.0, 0.81], "volume_change_per_unit_strain": 0.13, "band_gap_eV": [5.257, 5.28, 5.249], "rise_of_the_valence_top_beyond_its_mean_slope_meV": [35, 0, 14], "charge_+2": {"change_in_formation_energy_meV": [37, 0, 51], "the_same_at_the_conduction_band_meV": [-8, 0, -10], "mean_distance_from_V_to_its_4_nearest_O_Å": [1.704, 1.705, 1.705]}, "charge_+1": {"direction": ["[1 0 0]", null, "[1 1 0]"], "change_in_formation_energy_meV": [-4, 0, 31], "the_same_at_the_conduction_band_meV": [-27, 0, 0], "mean_distance_from_V_to_its_4_nearest_O_Å": [1.797, 1.798, 1.798]}, "charge_0": {"change_in_formation_energy_meV": [-30, 0, 22], "mean_distance_from_V_to_its_4_nearest_O_Å": [1.915, 1.916, 1.917]}, "(+2/+1)_above_the_valence_band_eV": [2.453, 2.495, 2.475], "(+1/0)_above_the_valence_band_eV": [2.998, 3.024, 3.015]}}, "run_times": ["HSE06 relaxation and search for lower states of the perfect supercell, in the DFT code (120 atoms): 48 s on one H200.", "HSE06 relaxation and search for lower states, in the DFT code, 3 runs (120 atoms): 32 to 73 s each on one H100.", "HSE06 relaxations and searches for lower states under strain of the perfect supercell, in the DFT code, 4 runs (120 atoms): 49 to 87 s each on one H200.", "HSE06 relaxations and searches for lower states under strain, in the DFT code, 3 runs (120 atoms): 201 to 378 s each on one H100.", "DD-r²SCAN relaxation and search for lower states of the perfect supercell, in the DFT code (120 atoms): 39 s on one H200.", "DD-r²SCAN relaxation and search for lower states, in the DFT code, 3 runs (120 atoms): 45 to 80 s each on one H100.", "r²SCAN relaxation and search for lower states of the perfect supercell, in the DFT code (120 atoms): 177 s on 8 vCPUs (AMD EPYC).", "r²SCAN relaxation and search for lower states, in the DFT code, 3 runs (120 atoms): 404 to 2,501 s each on 8 vCPUs (Intel Xeon)."]}